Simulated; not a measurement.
{"reaction": "Mo(CO)5 + N2H4 → Mo(NH2)2(CO)5", "what": "Oxidative addition in the gas: the metal inserts into the N–NH2 bond of N2H4.", "about": "One reaction of two uncharged molecules in the gas. The first is a precursor for atomic layer or chemical vapour deposition, a fragment of one or the product of its earlier exchanges, and the other a co-reactant, etchant, by-product or radical that it may meet. Such reactions run where doses overlap, and are only analogues of those on a surface. The reaction was listed by rule, so the same pair may react faster in another way, and its molecules may never have been made. Each is taken as a monomer, though some, such as BH3 and many of Al's, dimerise. Formulas show which atoms are joined, and no multiple bonds.", "method": {"program": "PySCF 2.15.1, in Gaussian basis sets with density fitting. Elements beyond Kr have scalar-relativistic core potentials, and lighter ones no relativity.", "search": "The learned potential OrbMol-v2 searched each molecule's shapes, conformers and spins. It sought the path from random guesses with the bonds half made, and by drawing the free molecules together, and followed each saddle down on both sides. Isomers of one complex are taken to interconvert freely.", "structures": "The lowest few forms of each molecule and the lowest path's saddles were relaxed in ωB97X-D3(BJ), in def2-TZVP with def2-SVP on C and H. So were that path's intermediates, and the reactants' complex and the deepest one where the potential binds them by over 34 kJ/mol, in one whole spin. That functional also gave the harmonic vibrations (by finite differences), the dipoles, the Mayer bond orders and the Hirshfeld charges, whose free atoms are spherical, spin-restricted Hartree–Fock ones."}, "no_result": "No minimum was found in which Mo(NH2)2(CO)5 stays as it's written. In ωB97X-D3(BJ) the lowest of its 4 starts relaxed to a form in which a new C–N bond has formed. So no path was sought.", "run_times": ["search over shapes, conformers and spins, with the learned potential OrbMol-v2, 3 runs (6 to 17 atoms): 16 to 148 s each on 4 vCPUs (AMD EPYC).", "ωB97X-D3(BJ) relaxations and vibrations, and single points in four functionals, in PySCF (11 atoms): 1,636 s on 8 vCPUs (AMD EPYC).", "ωB97X-D3(BJ) relaxations and vibrations, and single points in four functionals, in PySCF (6 atoms): 35 s on 4 vCPUs (AMD EPYC).", "ωB97X-D3(BJ) relaxations and vibrations, and single points in four functionals, in PySCF (17 atoms): 2,678 s on 16 vCPUs (Intel Xeon)."]}